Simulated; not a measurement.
{"formula": "Cs10O3I4", "space_group": "I4/mmm", "property": "Bader charges", "method": {"name": "r²SCAN+rVV10, with Bader's analysis of the density", "program": "our DFT code", "known_error": "In our tests on over 100 crystals, our DFT code's and VASP's mean charges of an element differed by 0.01 e in the median, and by about 0.3 e at most, in perchlorates, where our DFT code's match a calculation with all the electrons."}, "notes": ["A Bader charge is not an oxidation state: in a salt it's usually smaller, and in an alloy it also counts how the atoms share the space.", "Our own script averages the atoms' charges, and gives any maximum of the density on a bond between two like atoms of a non-metal or metalloid to those atoms.", "The values leave out spin–orbit coupling."], "caution": "The crystal's structure or ground state is in some doubt; see the notes after the results.", "structure": {"cell": {"a": 5.799, "c": 41.909}, "sites": [["Cs", "4c", 0, 0.5, 0], ["Cs", "4e", 0, 0, 0.069], ["Cs", "4e", 0, 0, 0.2054], ["Cs", "8g", 0, 0.5, 0.1361], ["O", "2a", 0, 0, 0], ["O", "4e", 0, 0, 0.1403], ["I", "4e", 0, 0, 0.3006], ["I", "4e", 0, 0, 0.4329]], "relaxed_in": "r²SCAN+rVV10", "starting_structure": "a guess, made by putting other elements into a known structure and scaling its cell"}, "values": {"mean_charges_e": {"Cs": 0.77, "O": -1.49, "I": -0.81}, "mean_basin_volumes_Å3": {"Cs": 38.7, "O": 19.6, "I": 59.6}}, "ground_state": {"method": "r²SCAN+rVV10", "program": "our DFT code", "energy_above_hull_meV_per_atom": 56, "magnetic_order": "none"}, "notes_on_the_results": {"notes": ["The basins leave out 3% of the cell, where the density is under 0.001 electrons per bohr³.", "The remaining notes are on the crystal's structure and ground state.", "At its size, the gap in r²SCAN+rVV10 is typically 20 to 40% too narrow, by our tests, and can be under half the real one."]}, "run_times": {"this_property": ["Our DFT code, r²SCAN+rVV10 single point with Bader charges (17 atoms, 81 k-points): 19 s on 16 vCPUs (Intel Xeon)."]}}